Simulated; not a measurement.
{"series": "Clusters of 5 Zn atoms", "what_changes": "the substrate", "about": "These values are gathered from the members' own records, and the series may have further members that aren't given here. A pair of members is compared in the methods that have both. The methods disagree on it if two put it in opposite orders, each by more than any stated margin, and it's otherwise too close to tell if one is within that margin. Signs are counted likewise. A percentage is null where the mean size is within the margin. Agreement between methods doesn't show that they're right.", "quantities": [{"quantity": "heaped less flat, for the whole cluster (positive if flat is lower), in eV", "methods_and_checks": ["Slab DFT in our DFT code, on the lowest flat and heaped clusters that a search with learned potentials and DFT found. Each semilocal method relaxed those, and any hybrid's or VASP's values are single points. A positive binding is a gain. One that breaks or much stretches a bond of the slab counts as reacted, and is used only where no other was found, or where most clusters react. A cluster is heaped if an atom sits on top of others, or stands over 1.2 Å above one and clearly further from the slab, so an upright one counts. Any other is called flat, and can be tilted, puckered or even three-dimensional. Either may be a saddle. This method missed our own marks against measurements. In r²SCAN+rVV10, dimers' binding on metals had a median error of 47% (0.09 eV; always guessing the measured median gives 34%), too strong in 6 of 14, with the right sign in 10 of 11 changes over 0.1 eV. Lone atoms' binding, nearly all on metals, had a median error of 26% (0.53 eV; always guessing the measured median gives 15%), too strong in 21 of 26, with the right sign in 48 of 62 changes over 0.1 eV. Whether the flat cluster of six is the lower gave the observed wetting in 50 of 59 pairs, and wrongly said 'wets' in 9 and 'does not wet' in 0, while guessing that metals alone are wetted gets 50. No nitride, silica or passivated face was among these. The search can miss a form's lowest cluster, and the slab, its mesh or a sheet's cell can be too small. A search of twice the effort from another seed, on 25 random pairs whose surface mostly stays intact, ended over 0.1 eV lower for 8 of 129 structures and as much higher for 1 (by at most 1.2 eV, or 11% of that one's binding against free atoms). It found 6 forms that the first hadn't, and missed 3. With a denser mesh (and a metal one layer thicker) or a wider sheet, the binding per atom of 12 clusters of four against free atoms moved by at most 0.09 eV (2%). Heaped less flat moved by at most 0.11 eV (10% of its mean size), but for one case whose new search missed the lowest heap, by 2.0 eV."], "members": [{"member": "4H-SiC(0001), with one H on each top Si atom", "note": "Its own record lists doubts.", "r²SCAN+rVV10": -0.34, "PBEsol": -0.3, "rev-vdW-DF2": -0.19}, {"member": "Ag(111)", "r²SCAN+rVV10": 0.17, "RPBE": 0.06, "PBEsol": 0.16}, {"member": "Al(111)", "note": "Its own record lists doubts.", "r²SCAN+rVV10": 0.4, "RPBE": 0.23, "PBEsol": 0.4}, {"member": "Co(0001)", "note": "Its own record lists doubts.", "RPBE": 0.25, "r²SCAN+rVV10": 0.38}, {"member": "Cu(100)", "note": "Its own record lists doubts.", "r²SCAN+rVV10": 0.69, "RPBE": 0.49, "PBEsol": 0.63}, {"member": "Cu(111)", "note": "Its own record lists doubts.", "r²SCAN+rVV10": 0.24, "RPBE": 0.07, "PBEsol": 0.24}, {"member": "Ir(111)", "note": "Its own record lists doubts.", "r²SCAN+rVV10": 0.62, "RPBE": 0.4, "PBEsol": 0.59}, {"member": "Mo(110)", "r²SCAN+rVV10": 0.99, "RPBE": 0.78, "PBEsol": 0.94}, {"member": "Mo(110), with half a layer of O in threefold hollows (2×1)", "note": "Its flat form's atoms differ in height by 0.9 Å, so that form isn't a level layer. Its own record lists doubts.", "r²SCAN+rVV10": 0.25, "PBEsol": 0.3}, {"member": "Rh(111)", "note": "Its own record lists doubts.", "PBEsol": 0.74, "r²SCAN+rVV10": 0.76, "RPBE": 0.54}, {"member": "Ru(0001)", "note": "Its own record lists doubts.", "r²SCAN+rVV10": 0.7, "RPBE": 0.48, "PBEsol": 0.68}, {"member": "Ru(0001), with a full layer of H in fcc hollows", "note": "Its own record lists doubts.", "r²SCAN+rVV10": 0.26, "RPBE": -0.03, "PBEsol": 0.4}, {"member": "Ru(0001), with a quarter layer of O in hcp hollows (2×2)", "note": "A reacted structure lies 0.7 eV lower in r²SCAN+rVV10. Its own record lists doubts.", "r²SCAN+rVV10": 0.73, "PBEsol": 0.71}, {"member": "Si(100)-(2×1), with one H on each dimer atom", "note": "Its own record lists doubts.", "r²SCAN+rVV10": -0.17, "PBEsol": 0.29}, {"member": "Si(111), with one CH₃ on each top Si atom", "note": "A cluster on top may be only metastable, and bindings can't be compared between metals here.", "PBEsol": -0.51, "rev-vdW-DF2": -0.27}, {"member": "Si(111), with one H on each top Si atom", "note": "Its flat form's atoms differ in height by 0.8 Å, so that form isn't a level layer. Its own record lists doubts.", "r²SCAN+rVV10": -0.17, "PBEsol": -0.05, "rev-vdW-DF2": -0.11}, {"member": "Ta(110)", "r²SCAN+rVV10": 0.67, "RPBE": 0.42, "PBEsol": 0.58}, {"member": "Ti(0001)", "note": "Its own record lists doubts.", "PBEsol": 1.28, "r²SCAN+rVV10": 1.17, "RPBE": 0.95}, {"member": "TiN(111), with a full layer of F in the places of the next N", "note": "Its own record lists doubts.", "r²SCAN+rVV10": -0.48, "RPBE": -0.3, "PBEsol": -0.62}, {"member": "TiN(111), with a full layer of NH in the places of the next N", "note": "Its own record lists doubts.", "r²SCAN+rVV10": -0.91, "RPBE": -0.13, "PBEsol": -1.0}, {"member": "TiN(111), with a full layer of O in the places of the next N", "note": "Its own record lists doubts.", "r²SCAN+rVV10": 0.02, "RPBE": 0.84, "PBEsol": -0.13}, {"member": "W(110)", "r²SCAN+rVV10": 1.08, "RPBE": 0.83, "PBEsol": 0.97}, {"member": "W(110), with half a layer of O in threefold hollows (2×1)", "note": "Its flat form's atoms differ in height by 1.0 Å, so that form isn't a level layer. Its own record lists doubts.", "r²SCAN+rVV10": 0.34, "RPBE": 0.17, "PBEsol": 0.34}, {"member": "a free monolayer of MoS₂, with one top S in 16 missing", "note": "Its flat form's atoms differ in height by 1.9 Å, so that form isn't a level layer. Its own record lists doubts.", "r²SCAN+rVV10": -0.61, "PBEsol": -0.47}, {"member": "bare AlN(10-10)", "r²SCAN+rVV10": 0.71, "PBEsol": 0.55, "rev-vdW-DF2": 0.35}, {"member": "bare GaAs(110)", "note": "Its flat form's atoms differ in height by 1.8 Å, so that form isn't a level layer. Its own record lists doubts.", "r²SCAN+rVV10": 0.13, "PBEsol": 0.08}, {"member": "bare GaN(10-10)", "r²SCAN+rVV10": 1.13, "PBEsol": 1.04, "rev-vdW-DF2": 0.63}, {"member": "bare Ge(100), with buckled dimers (p(2×2))", "note": "Its own record lists doubts.", "r²SCAN+rVV10": 1.29, "PBEsol": 1.22, "rev-vdW-DF2": 1.03}, {"member": "bare InP(110)", "note": "Its flat form's atoms differ in height by 2.0 Å, so that form isn't a level layer. Its own record lists doubts.", "r²SCAN+rVV10": 0.41, "PBEsol": 0.4, "rev-vdW-DF2": 0.2}, {"member": "bare MgO(100)", "note": "Its own record lists doubts.", "r²SCAN+rVV10": -0.14, "PBEsol": -0.25, "rev-vdW-DF2": -0.15}, {"member": "bare NiAl(110)", "note": "Its flat form's atoms differ in height by 1.0 Å, so that form isn't a level layer. Its own record lists doubts.", "r²SCAN+rVV10": 0.79, "RPBE": 0.57}, {"member": "bare RuAl(110)", "note": "Its own record lists doubts.", "PBEsol": 1.33, "r²SCAN+rVV10": 1.32, "RPBE": 1.18}, {"member": "bare RuO₂(110)", "note": "Its own record lists doubts.", "PBEsol": 0.18, "r²SCAN+rVV10": 0.45, "RPBE": 0.15}, {"member": "bare Si(100), with buckled dimers (p(2×2))", "note": "Its own record lists doubts.", "r²SCAN+rVV10": 0.82, "PBEsol": 0.73, "rev-vdW-DF2": 0.52}, {"member": "bare TaC(100)", "note": "Its own record lists doubts.", "r²SCAN+rVV10": -0.19, "RPBE": -0.06, "PBEsol": -0.21}, {"member": "bare TiC(100)", "r²SCAN+rVV10": -0.2, "RPBE": -0.2, "PBEsol": -0.09}, {"member": "bare TiN(100)", "note": "Its own record lists doubts.", "r²SCAN+rVV10": 0.09, "RPBE": 0.04, "PBEsol": -0.05}, {"member": "bare TiN(111), ending in Ti", "note": "Its own record lists doubts.", "PBEsol": 1.09, "r²SCAN+rVV10": 1.12, "RPBE": 0.86}, {"member": "bare ZrN(100)", "note": "Its own record lists doubts.", "r²SCAN+rVV10": 0.42, "RPBE": 0.05, "PBEsol": 0.23}, {"member": "bare cubic TaN(100), distorted", "note": "Its own record lists doubts.", "PBEsol": 0.48, "r²SCAN+rVV10": 0.55, "RPBE": 0.24}, {"member": "bare monoclinic HfO₂(-111)", "note": "Its flat form's atoms differ in height by 0.9 Å, so that form isn't a level layer.", "r²SCAN+rVV10": -0.14, "PBEsol": -0.24, "rev-vdW-DF2": -0.27}, {"member": "bare rutile TiO₂(110)", "note": "Its flat form's atoms differ in height by 0.8 Å, so that form isn't a level layer. Its own record lists doubts.", "r²SCAN+rVV10": 0.07, "PBEsol": -0.06, "rev-vdW-DF2": 0.01}, {"member": "bare tetragonal W₂N(001), of the β-Mo₂N type", "note": "Its own record lists doubts.", "PBEsol": 1.68, "r²SCAN+rVV10": 1.8, "RPBE": 1.08}, {"member": "bare wurtzite ZnO(10-10)", "r²SCAN+rVV10": 0.35, "PBEsol": 0.22, "rev-vdW-DF2": 0.05}, {"member": "bare α-Al₂O₃(0001)", "note": "Its flat form's atoms differ in height by 1.4 Å, so that form isn't a level layer. Its own record lists doubts.", "r²SCAN+rVV10": 0.06, "PBEsol": 0.11, "rev-vdW-DF2": -0.13}, {"member": "bare β-Mo₂N(001)", "note": "Its own record lists doubts.", "PBEsol": 1.62, "r²SCAN+rVV10": 1.43, "RPBE": 1.15}, {"member": "bare β-Si₃N₄(0001)", "note": "In PBEsol and rev-vdW-DF2 a structure is from another search. Its own record lists doubts.", "r²SCAN+rVV10": 0.58, "PBEsol": 0.5, "rev-vdW-DF2": 0.4}, {"member": "graphene", "note": "Its own record lists doubts.", "r²SCAN+rVV10": -0.41, "PBEsol": -0.55, "rev-vdW-DF2": -0.29}, {"member": "hydroxylated monoclinic HfO₂(-111), with 2.3 terminal OH and 2.3 bridging OH per nm²", "note": "Its flat form's atoms differ in height by 1.2 Å, so that form isn't a level layer.", "r²SCAN+rVV10": -0.56, "PBEsol": -0.71}, {"member": "hydroxylated α-Al₂O₃(0001), with 15.3 bridging OH per nm²", "note": "Its flat form's atoms differ in height by 1.1 Å, so that form isn't a level layer. Its own record lists doubts.", "r²SCAN+rVV10": -0.56, "PBEsol": -0.63, "rev-vdW-DF2": -0.29}, {"member": "monolayer 1T-HfS₂", "note": "Its own record lists doubts.", "r²SCAN+rVV10": 0.3, "PBEsol": 0.26, "rev-vdW-DF2": 0.38}, {"member": "monolayer 1T-PtSe₂", "note": "Its flat form's atoms differ in height by 1.1 Å, so that form isn't a level layer. Its own record lists doubts.", "r²SCAN+rVV10": 0.17, "PBEsol": 0.17, "rev-vdW-DF2": 0.27}, {"member": "monolayer 1T-SnS₂", "note": "Its flat form's atoms differ in height by 1.2 Å, so that form isn't a level layer. A reacted structure lies 0.4 eV lower in r²SCAN+rVV10. Its own record lists doubts.", "r²SCAN+rVV10": -0.02, "PBEsol": -0.05, "rev-vdW-DF2": 0.02}, {"member": "monolayer MoSe₂", "note": "Its own record lists doubts.", "r²SCAN+rVV10": 0.09, "PBEsol": 0.09, "rev-vdW-DF2": 0.07}, {"member": "monolayer MoS₂", "note": "Its own record lists doubts.", "r²SCAN+rVV10": 0.12, "PBEsol": 0.14, "rev-vdW-DF2": 0.12}, {"member": "monolayer MoTe₂", "r²SCAN+rVV10": 0.16, "PBEsol": 0.19, "rev-vdW-DF2": 0.13}, {"member": "monolayer WSe₂", "note": "Its own record lists doubts.", "r²SCAN+rVV10": -0.01, "PBEsol": 0.01, "rev-vdW-DF2": 0.01}, {"member": "monolayer WS₂", "note": "Its own record lists doubts.", "r²SCAN+rVV10": 0.03, "PBEsol": 0.05, "rev-vdW-DF2": 0.03}, {"member": "monolayer h-BN", "note": "Its own record lists doubts.", "PBEsol": -0.55, "rev-vdW-DF2": -0.25}, {"member": "α-cristobalite SiO₂(101) with 2.4 OSiMe₃ and 2.4 OH per nm²", "note": "Its flat form's atoms differ in height by 1.3 Å, so that form isn't a level layer. Its heaped form reaches 2.9 Å deeper than the flat one, into the surface or a hollow of it, and so isn't a mound on top. Its own record lists doubts.", "r²SCAN+rVV10": -0.75, "PBEsol": -0.64, "rev-vdW-DF2": -0.43}, {"member": "α-cristobalite SiO₂(101) with 4.9 F per nm²", "note": "Its flat form's atoms differ in height by 1.5 Å, so that form isn't a level layer. Its own record lists doubts.", "r²SCAN+rVV10": -0.57, "PBEsol": -0.61, "rev-vdW-DF2": -0.32}, {"member": "α-cristobalite SiO₂(101) with 4.9 single silanols per nm²", "note": "Its flat form's atoms differ in height by 1.4 Å, so that form isn't a level layer. Its own record lists doubts.", "r²SCAN+rVV10": -0.55, "PBEsol": -0.67, "rev-vdW-DF2": -0.22}, {"member": "β-Si₃N₄(10-10) with 4.5 NH₂ and 4.5 NH per nm²", "note": "Its flat form's atoms differ in height by 1.3 Å, so that form isn't a level layer. Its own record lists doubts.", "r²SCAN+rVV10": -1.25, "PBEsol": -1.33, "rev-vdW-DF2": -0.65}, {"member": "θ-TaN(0001), with a full layer of NH in the places of the next N", "note": "Its own record lists doubts.", "PBEsol": -0.88, "r²SCAN+rVV10": -0.98, "RPBE": 0.13}]}, {"quantity": "binding per atom, against lone adatoms, in eV", "methods_and_checks": ["Slab DFT in our DFT code, on the lowest flat and heaped clusters that a search with learned potentials and DFT found. Each semilocal method relaxed those, and any hybrid's or VASP's values are single points. A positive binding is a gain. One that breaks or much stretches a bond of the slab counts as reacted, and is used only where no other was found, or where most clusters react. A cluster is heaped if an atom sits on top of others, or stands over 1.2 Å above one and clearly further from the slab, so an upright one counts. Any other is called flat, and can be tilted, puckered or even three-dimensional. Either may be a saddle. This method missed our own marks against measurements. In r²SCAN+rVV10, dimers' binding on metals had a median error of 47% (0.09 eV; always guessing the measured median gives 34%), too strong in 6 of 14, with the right sign in 10 of 11 changes over 0.1 eV. Lone atoms' binding, nearly all on metals, had a median error of 26% (0.53 eV; always guessing the measured median gives 15%), too strong in 21 of 26, with the right sign in 48 of 62 changes over 0.1 eV. Whether the flat cluster of six is the lower gave the observed wetting in 50 of 59 pairs, and wrongly said 'wets' in 9 and 'does not wet' in 0, while guessing that metals alone are wetted gets 50. No nitride, silica or passivated face was among these. The search can miss a form's lowest cluster, and the slab, its mesh or a sheet's cell can be too small. A search of twice the effort from another seed, on 25 random pairs whose surface mostly stays intact, ended over 0.1 eV lower for 8 of 129 structures and as much higher for 1 (by at most 1.2 eV, or 11% of that one's binding against free atoms). It found 6 forms that the first hadn't, and missed 3. With a denser mesh (and a metal one layer thicker) or a wider sheet, the binding per atom of 12 clusters of four against free atoms moved by at most 0.09 eV (2%). Heaped less flat moved by at most 0.11 eV (10% of its mean size), but for one case whose new search missed the lowest heap, by 2.0 eV."], "members": [{"member": "4H-SiC(0001), with one H on each top Si atom", "note": "Its own record lists doubts.", "r²SCAN+rVV10": 0.35, "PBEsol": 0.37, "rev-vdW-DF2": 0.16}, {"member": "Ag(111)", "r²SCAN+rVV10": 0.27, "RPBE": 0.17, "PBEsol": 0.19}, {"member": "Al(111)", "note": "Its own record lists doubts.", "r²SCAN+rVV10": 0.39, "RPBE": 0.21, "PBEsol": 0.36}, {"member": "Co(0001)", "note": "Its own record lists doubts.", "RPBE": 0.09, "r²SCAN+rVV10": 0.12}, {"member": "Cu(100)", "note": "Its own record lists doubts.", "r²SCAN+rVV10": 0.14, "RPBE": 0.07, "PBEsol": 0.12}, {"member": "Cu(111)", "note": "Its own record lists doubts.", "r²SCAN+rVV10": 0.12, "RPBE": 0.02, "PBEsol": 0.12}, {"member": "Ir(111)", "note": "Its own record lists doubts.", "r²SCAN+rVV10": 0.17, "RPBE": 0.08, "PBEsol": 0.15}, {"member": "Mo(110)", "r²SCAN+rVV10": 0.24, "RPBE": 0.12, "PBEsol": 0.22}, {"member": "Mo(110), with half a layer of O in threefold hollows (2×1)", "note": "Its flat form's atoms differ in height by 0.9 Å, so that form isn't a level layer. Its own record lists doubts.", "r²SCAN+rVV10": 0.27, "RPBE": 0.15, "PBEsol": 0.21}, {"member": "Rh(111)", "note": "Its own record lists doubts.", "PBEsol": 0.15, "r²SCAN+rVV10": 0.16, "RPBE": 0.07}, {"member": "Ru(0001)", "note": "Its own record lists doubts.", "r²SCAN+rVV10": 0.12, "RPBE": 0.03, "PBEsol": 0.11}, {"member": "Ru(0001), with a full layer of H in fcc hollows", "note": "Its own record lists doubts.", "r²SCAN+rVV10": 0.54, "PBEsol": 0.51}, {"member": "Ru(0001), with a quarter layer of O in hcp hollows (2×2)", "note": "A reacted structure lies 0.7 eV lower in r²SCAN+rVV10. Its own record lists doubts.", "r²SCAN+rVV10": 0.25, "RPBE": 0.12, "PBEsol": 0.21}, {"member": "Si(100)-(2×1), with one H on each dimer atom", "note": "Its own record lists doubts.", "r²SCAN+rVV10": 0.25, "PBEsol": 0.24}, {"member": "Si(111), with one CH₃ on each top Si atom", "note": "A cluster on top may be only metastable, and bindings can't be compared between metals here.", "r²SCAN+rVV10": 0.33, "PBEsol": 0.36, "rev-vdW-DF2": 0.15}, {"member": "Si(111), with one H on each top Si atom", "note": "Its flat form's atoms differ in height by 0.8 Å, so that form isn't a level layer. Its own record lists doubts.", "r²SCAN+rVV10": 0.34, "PBEsol": 0.36, "rev-vdW-DF2": 0.15}, {"member": "Ta(110)", "r²SCAN+rVV10": 0.1, "RPBE": 0.01, "PBEsol": 0.12}, {"member": "Ti(0001)", "note": "Its own record lists doubts.", "PBEsol": 0.11, "r²SCAN+rVV10": 0.21, "RPBE": 0.04}, {"member": "TiN(111), with a full layer of F in the places of the next N", "note": "Its own record lists doubts.", "r²SCAN+rVV10": 0.34, "RPBE": 0.09, "PBEsol": 0.37}, {"member": "TiN(111), with a full layer of NH in the places of the next N", "note": "Its own record lists doubts.", "r²SCAN+rVV10": 0.44, "RPBE": 0.09, "PBEsol": 0.47}, {"member": "TiN(111), with a full layer of O in the places of the next N", "note": "Its own record lists doubts.", "r²SCAN+rVV10": 0.8, "RPBE": 0.27, "PBEsol": 0.78}, {"member": "W(110)", "r²SCAN+rVV10": 0.23, "RPBE": 0.13, "PBEsol": 0.23}, {"member": "W(110), with half a layer of O in threefold hollows (2×1)", "note": "Its flat form's atoms differ in height by 1.0 Å, so that form isn't a level layer. Its own record lists doubts.", "r²SCAN+rVV10": 0.24, "RPBE": 0.15, "PBEsol": 0.18}, {"member": "a free monolayer of MoS₂, with one top S in 16 missing", "note": "The lone adatom sits in the cell's one vacancy, so a binding against lone adatoms or smaller clusters sets one cluster on one vacancy against parts that each have their own. It's far weaker than the binding of an atom that arrives over the perfect sheet, and a negative value doesn't mean that the atoms repel. Its flat form's atoms differ in height by 1.9 Å, so that form isn't a level layer. Its own record lists doubts.", "r²SCAN+rVV10": -0.13, "PBEsol": -0.07, "rev-vdW-DF2": 0.07}, {"member": "bare AlN(10-10)", "r²SCAN+rVV10": 0.25, "PBEsol": 0.25, "rev-vdW-DF2": 0.13}, {"member": "bare GaAs(110)", "note": "Its flat form's atoms differ in height by 1.8 Å, so that form isn't a level layer. Its own record lists doubts.", "r²SCAN+rVV10": 0.05, "PBEsol": 0.03, "rev-vdW-DF2": 0.01}, {"member": "bare GaN(10-10)", "r²SCAN+rVV10": 0.26, "PBEsol": 0.28, "rev-vdW-DF2": 0.15}, {"member": "bare Ge(100), with buckled dimers (p(2×2))", "note": "Its own record lists doubts.", "r²SCAN+rVV10": 0.28, "PBEsol": 0.33, "rev-vdW-DF2": 0.14}, {"member": "bare InP(110)", "note": "Its flat form's atoms differ in height by 2.0 Å, so that form isn't a level layer. Its own record lists doubts.", "r²SCAN+rVV10": 0.05, "PBEsol": 0.06, "rev-vdW-DF2": -0.02}, {"member": "bare MgO(100)", "note": "Its own record lists doubts.", "r²SCAN+rVV10": 0.32, "PBEsol": 0.36, "rev-vdW-DF2": 0.16}, {"member": "bare NiAl(110)", "note": "Its flat form's atoms differ in height by 1.0 Å, so that form isn't a level layer. Its own record lists doubts.", "r²SCAN+rVV10": 0.14, "RPBE": 0.14}, {"member": "bare RuAl(110)", "note": "Its own record lists doubts.", "PBEsol": 0.12, "r²SCAN+rVV10": 0.17, "RPBE": 0.07}, {"member": "bare RuO₂(110)", "note": "Its own record lists doubts.", "PBEsol": 0.45, "r²SCAN+rVV10": 0.59, "RPBE": 0.32}, {"member": "bare Si(100), with buckled dimers (p(2×2))", "note": "Its own record lists doubts.", "r²SCAN+rVV10": 0.27, "PBEsol": 0.2, "rev-vdW-DF2": 0.12}, {"member": "bare TaC(100)", "note": "Its own record lists doubts.", "r²SCAN+rVV10": 0.6, "RPBE": 0.34, "PBEsol": 0.58}, {"member": "bare TiC(100)", "r²SCAN+rVV10": 0.89, "RPBE": 0.37, "PBEsol": 0.85}, {"member": "bare TiN(100)", "note": "Its own record lists doubts.", "r²SCAN+rVV10": 0.56, "PBEsol": 0.54}, {"member": "bare TiN(111), ending in Ti", "note": "Its own record lists doubts.", "PBEsol": 0.21, "r²SCAN+rVV10": 0.23, "RPBE": 0.11}, {"member": "bare ZrN(100)", "note": "Its own record lists doubts.", "r²SCAN+rVV10": 0.34, "RPBE": 0.25, "PBEsol": 0.36}, {"member": "bare cubic TaN(100), distorted", "note": "Its own record lists doubts.", "PBEsol": 0.45, "r²SCAN+rVV10": 0.42, "RPBE": 0.27}, {"member": "bare monoclinic HfO₂(-111)", "note": "Its flat form's atoms differ in height by 0.9 Å, so that form isn't a level layer.", "r²SCAN+rVV10": 0.29, "PBEsol": 0.33, "rev-vdW-DF2": 0.18}, {"member": "bare rutile TiO₂(110)", "note": "Its flat form's atoms differ in height by 0.8 Å, so that form isn't a level layer. Its own record lists doubts.", "r²SCAN+rVV10": 0.64, "PBEsol": 0.65, "rev-vdW-DF2": 0.35}, {"member": "bare tetragonal W₂N(001), of the β-Mo₂N type", "note": "Its own record lists doubts.", "PBEsol": 0.08, "r²SCAN+rVV10": 0.12, "RPBE": 0.09}, {"member": "bare wurtzite ZnO(10-10)", "r²SCAN+rVV10": 0.12, "PBEsol": 0.15, "rev-vdW-DF2": -0.01}, {"member": "bare α-Al₂O₃(0001)", "note": "Its flat form's atoms differ in height by 1.4 Å, so that form isn't a level layer. Its own record lists doubts.", "r²SCAN+rVV10": 0.6, "PBEsol": 0.56, "rev-vdW-DF2": 0.25}, {"member": "bare β-Mo₂N(001)", "note": "Its own record lists doubts.", "PBEsol": 0.12, "r²SCAN+rVV10": 0.17, "RPBE": 0.14}, {"member": "bare β-Si₃N₄(0001)", "note": "In PBEsol and rev-vdW-DF2 a structure is from another search. Its own record lists doubts.", "r²SCAN+rVV10": 0.17, "PBEsol": 0.25, "rev-vdW-DF2": 0.15}, {"member": "bare θ-TaN(0001), ending in Ta", "note": "Its own record lists doubts.", "PBEsol": 0.05, "r²SCAN+rVV10": -0.01, "RPBE": -0.05}, {"member": "graphene", "note": "Its own record lists doubts.", "r²SCAN+rVV10": 0.32, "PBEsol": 0.36, "rev-vdW-DF2": 0.14}, {"member": "hydroxylated monoclinic HfO₂(-111), with 2.3 terminal OH and 2.3 bridging OH per nm²", "note": "Its flat form's atoms differ in height by 1.2 Å, so that form isn't a level layer.", "r²SCAN+rVV10": 0.28, "PBEsol": 0.31, "rev-vdW-DF2": 0.09}, {"member": "hydroxylated α-Al₂O₃(0001), with 15.3 bridging OH per nm²", "note": "Its flat form's atoms differ in height by 1.1 Å, so that form isn't a level layer. Its own record lists doubts.", "r²SCAN+rVV10": 0.33, "PBEsol": 0.39, "rev-vdW-DF2": 0.15}, {"member": "monolayer 1T-HfS₂", "note": "Its own record lists doubts.", "r²SCAN+rVV10": 0.6, "PBEsol": 0.57, "rev-vdW-DF2": 0.34}, {"member": "monolayer 1T-PtSe₂", "note": "Its flat form's atoms differ in height by 1.1 Å, so that form isn't a level layer. Its own record lists doubts.", "r²SCAN+rVV10": 0.36, "PBEsol": 0.32, "rev-vdW-DF2": 0.23}, {"member": "monolayer 1T-SnS₂", "note": "Its flat form's atoms differ in height by 1.2 Å, so that form isn't a level layer. A reacted structure lies 0.4 eV lower in r²SCAN+rVV10. Its own record lists doubts.", "r²SCAN+rVV10": 0.39, "PBEsol": 0.2, "rev-vdW-DF2": 0.18}, {"member": "monolayer MoSe₂", "note": "Its own record lists doubts.", "r²SCAN+rVV10": 0.35, "PBEsol": 0.36, "rev-vdW-DF2": 0.17}, {"member": "monolayer MoS₂", "note": "Its own record lists doubts.", "r²SCAN+rVV10": 0.37, "PBEsol": 0.38, "rev-vdW-DF2": 0.18}, {"member": "monolayer MoTe₂", "r²SCAN+rVV10": 0.36, "PBEsol": 0.36, "rev-vdW-DF2": 0.18}, {"member": "monolayer WSe₂", "note": "Its own record lists doubts.", "r²SCAN+rVV10": 0.33, "PBEsol": 0.35, "rev-vdW-DF2": 0.15}, {"member": "monolayer WS₂", "note": "Its own record lists doubts.", "r²SCAN+rVV10": 0.34, "PBEsol": 0.36, "rev-vdW-DF2": 0.15}, {"member": "monolayer h-BN", "note": "Its own record lists doubts.", "r²SCAN+rVV10": 0.32, "PBEsol": 0.36, "rev-vdW-DF2": 0.14}, {"member": "α-cristobalite SiO₂(101) with 2.4 OSiMe₃ and 2.4 OH per nm²", "note": "In r²SCAN+rVV10 the lone adatom has sunk into the surface, while 4 of the 5 atoms of the cluster that the energies use lie over 1.5 Å higher. So its bindings against lone adatoms include the cost of bringing those up, and don't say how atoms bind when they meet on top of the surface. Its flat form's atoms differ in height by 1.3 Å, so that form isn't a level layer. Its heaped form reaches 2.9 Å deeper than the flat one, into the surface or a hollow of it, and so isn't a mound on top. Its own record lists doubts.", "r²SCAN+rVV10": 0.25, "PBEsol": 0.36, "rev-vdW-DF2": 0.09}, {"member": "α-cristobalite SiO₂(101) with 4.9 F per nm²", "note": "Its flat form's atoms differ in height by 1.5 Å, so that form isn't a level layer. Its own record lists doubts.", "r²SCAN+rVV10": 0.3, "PBEsol": 0.36, "rev-vdW-DF2": 0.12}, {"member": "α-cristobalite SiO₂(101) with 4.9 single silanols per nm²", "note": "Its flat form's atoms differ in height by 1.4 Å, so that form isn't a level layer. Its own record lists doubts.", "r²SCAN+rVV10": 0.33, "PBEsol": 0.38, "rev-vdW-DF2": 0.12}, {"member": "β-Si₃N₄(10-10) with 4.5 NH₂ and 4.5 NH per nm²", "note": "Its flat form's atoms differ in height by 1.3 Å, so that form isn't a level layer. Its own record lists doubts.", "r²SCAN+rVV10": 0.43, "PBEsol": 0.48, "rev-vdW-DF2": 0.18}, {"member": "θ-TaN(0001), with a full layer of NH in the places of the next N", "note": "Its own record lists doubts.", "PBEsol": 0.45, "RPBE": 0.06}]}, {"quantity": "energy per atom over the bulk metal, in eV", "methods_and_checks": ["Slab DFT in our DFT code, on the lowest flat and heaped clusters that a search with learned potentials and DFT found. Each semilocal method relaxed those, and any hybrid's or VASP's values are single points. A positive binding is a gain. One that breaks or much stretches a bond of the slab counts as reacted, and is used only where no other was found, or where most clusters react. A cluster is heaped if an atom sits on top of others, or stands over 1.2 Å above one and clearly further from the slab, so an upright one counts. Any other is called flat, and can be tilted, puckered or even three-dimensional. Either may be a saddle. This method missed our own marks against measurements. In r²SCAN+rVV10, dimers' binding on metals had a median error of 47% (0.09 eV; always guessing the measured median gives 34%), too strong in 6 of 14, with the right sign in 10 of 11 changes over 0.1 eV. Lone atoms' binding, nearly all on metals, had a median error of 26% (0.53 eV; always guessing the measured median gives 15%), too strong in 21 of 26, with the right sign in 48 of 62 changes over 0.1 eV. Whether the flat cluster of six is the lower gave the observed wetting in 50 of 59 pairs, and wrongly said 'wets' in 9 and 'does not wet' in 0, while guessing that metals alone are wetted gets 50. No nitride, silica or passivated face was among these. The search can miss a form's lowest cluster, and the slab, its mesh or a sheet's cell can be too small. A search of twice the effort from another seed, on 25 random pairs whose surface mostly stays intact, ended over 0.1 eV lower for 8 of 129 structures and as much higher for 1 (by at most 1.2 eV, or 11% of that one's binding against free atoms). It found 6 forms that the first hadn't, and missed 3. With a denser mesh (and a metal one layer thicker) or a wider sheet, the binding per atom of 12 clusters of four against free atoms moved by at most 0.09 eV (2%). Heaped less flat moved by at most 0.11 eV (10% of its mean size), but for one case whose new search missed the lowest heap, by 2.0 eV."], "members": [{"member": "4H-SiC(0001), with one H on each top Si atom", "note": "Its own record lists doubts.", "r²SCAN+rVV10": 1.24, "PBEsol": 1.17, "rev-vdW-DF2": 0.85}, {"member": "Ag(111)", "r²SCAN+rVV10": 0.34, "RPBE": 0.22, "PBEsol": 0.28}, {"member": "Al(111)", "note": "Its own record lists doubts.", "r²SCAN+rVV10": 0.34, "RPBE": 0.11, "PBEsol": 0.26}, {"member": "Co(0001)", "note": "Its own record lists doubts.", "RPBE": -0.27, "r²SCAN+rVV10": -0.2}, {"member": "Cu(100)", "note": "Its own record lists doubts.", "r²SCAN+rVV10": -0.17, "RPBE": -0.17, "PBEsol": -0.17}, {"member": "Cu(111)", "note": "Its own record lists doubts.", "r²SCAN+rVV10": 0.05, "RPBE": -0.01, "PBEsol": 0.04}, {"member": "Ir(111)", "note": "Its own record lists doubts.", "r²SCAN+rVV10": -0.55, "RPBE": -0.51, "PBEsol": -0.5}, {"member": "Mo(110)", "r²SCAN+rVV10": -0.47, "RPBE": -0.51}, {"member": "Mo(110), with half a layer of O in threefold hollows (2×1)", "note": "Its flat form's atoms differ in height by 0.9 Å, so that form isn't a level layer. Its own record lists doubts.", "r²SCAN+rVV10": 0.33, "RPBE": 0.24, "PBEsol": 0.34}, {"member": "Rh(111)", "note": "Its own record lists doubts.", "PBEsol": -0.57, "r²SCAN+rVV10": -0.58, "RPBE": -0.57}, {"member": "Ru(0001)", "note": "Its own record lists doubts.", "r²SCAN+rVV10": -0.5, "RPBE": -0.52, "PBEsol": -0.5}, {"member": "Ru(0001), with a full layer of H in fcc hollows", "note": "Its own record lists doubts.", "r²SCAN+rVV10": 0.44, "RPBE": 0.42, "PBEsol": 0.39}, {"member": "Ru(0001), with a quarter layer of O in hcp hollows (2×2)", "note": "A reacted structure lies 0.7 eV lower in r²SCAN+rVV10. Its own record lists doubts.", "r²SCAN+rVV10": -0.05, "RPBE": -0.04, "PBEsol": -0.06}, {"member": "Si(100)-(2×1), with one H on each dimer atom", "note": "Its own record lists doubts.", "r²SCAN+rVV10": 1.16, "PBEsol": 0.98}, {"member": "Si(111), with one CH₃ on each top Si atom", "note": "A cluster on top may be only metastable, and bindings can't be compared between metals here.", "r²SCAN+rVV10": 1.25, "PBEsol": 1.18, "rev-vdW-DF2": 0.86}, {"member": "Si(111), with one H on each top Si atom", "note": "Its flat form's atoms differ in height by 0.8 Å, so that form isn't a level layer. Its own record lists doubts.", "r²SCAN+rVV10": 1.24, "PBEsol": 1.15, "rev-vdW-DF2": 0.85}, {"member": "Ta(110)", "r²SCAN+rVV10": -0.38, "RPBE": -0.45, "PBEsol": -0.33}, {"member": "Ti(0001)", "note": "Its own record lists doubts.", "PBEsol": -0.39, "r²SCAN+rVV10": -0.23, "RPBE": -0.48}, {"member": "TiN(111), with a full layer of F in the places of the next N", "note": "Its own record lists doubts.", "r²SCAN+rVV10": 1.23, "RPBE": 0.62, "PBEsol": 1.19}, {"member": "TiN(111), with a full layer of NH in the places of the next N", "note": "Its own record lists doubts.", "r²SCAN+rVV10": 1.04, "RPBE": 0.65, "PBEsol": 0.98}, {"member": "TiN(111), with a full layer of O in the places of the next N", "note": "Its own record lists doubts.", "r²SCAN+rVV10": 0.73, "PBEsol": 0.74}, {"member": "W(110)", "r²SCAN+rVV10": -0.51, "RPBE": -0.52, "PBEsol": -0.47}, {"member": "W(110), with half a layer of O in threefold hollows (2×1)", "note": "Its flat form's atoms differ in height by 1.0 Å, so that form isn't a level layer. Its own record lists doubts.", "r²SCAN+rVV10": 0.32, "RPBE": 0.22, "PBEsol": 0.32}, {"member": "a free monolayer of MoS₂, with one top S in 16 missing", "note": "Its flat form's atoms differ in height by 1.9 Å, so that form isn't a level layer. Its own record lists doubts.", "r²SCAN+rVV10": 0.72, "PBEsol": 0.68, "rev-vdW-DF2": 0.5}, {"member": "bare AlN(10-10)", "r²SCAN+rVV10": 0.36, "PBEsol": 0.36, "rev-vdW-DF2": 0.23}, {"member": "bare GaAs(110)", "note": "Its flat form's atoms differ in height by 1.8 Å, so that form isn't a level layer. Its own record lists doubts.", "r²SCAN+rVV10": 0.62, "PBEsol": 0.58, "rev-vdW-DF2": 0.42}, {"member": "bare GaN(10-10)", "r²SCAN+rVV10": 0.23, "PBEsol": 0.28, "rev-vdW-DF2": 0.12}, {"member": "bare Ge(100), with buckled dimers (p(2×2))", "note": "Its own record lists doubts.", "r²SCAN+rVV10": 0.15, "PBEsol": 0.18, "rev-vdW-DF2": 0.1}, {"member": "bare InP(110)", "note": "Its flat form's atoms differ in height by 2.0 Å, so that form isn't a level layer. Its own record lists doubts.", "r²SCAN+rVV10": 0.53, "PBEsol": 0.52, "rev-vdW-DF2": 0.38}, {"member": "bare MgO(100)", "note": "Its own record lists doubts.", "r²SCAN+rVV10": 1.07, "PBEsol": 1.03, "rev-vdW-DF2": 0.78}, {"member": "bare NiAl(110)", "note": "Its flat form's atoms differ in height by 1.0 Å, so that form isn't a level layer. Its own record lists doubts.", "r²SCAN+rVV10": 0.03, "RPBE": -0.06}, {"member": "bare RuAl(110)", "note": "Its own record lists doubts.", "PBEsol": -0.48, "r²SCAN+rVV10": -0.48, "RPBE": -0.51}, {"member": "bare RuO₂(110)", "note": "Its own record lists doubts.", "PBEsol": -0.07, "r²SCAN+rVV10": -0.18, "RPBE": -0.09}, {"member": "bare Si(100), with buckled dimers (p(2×2))", "note": "Its own record lists doubts.", "r²SCAN+rVV10": -0.09, "PBEsol": 0.0, "rev-vdW-DF2": -0.09}, {"member": "bare TaC(100)", "note": "Its own record lists doubts.", "r²SCAN+rVV10": 0.38, "RPBE": 0.31, "PBEsol": 0.35}, {"member": "bare TiC(100)", "r²SCAN+rVV10": 0.38, "RPBE": 0.33, "PBEsol": 0.35}, {"member": "bare TiN(100)", "note": "Its own record lists doubts.", "r²SCAN+rVV10": 0.71, "RPBE": 0.58, "PBEsol": 0.73}, {"member": "bare TiN(111), ending in Ti", "note": "Its own record lists doubts.", "PBEsol": -0.5, "r²SCAN+rVV10": -0.45, "RPBE": -0.58}, {"member": "bare ZrN(100)", "note": "Its own record lists doubts.", "r²SCAN+rVV10": 0.42, "RPBE": 0.36, "PBEsol": 0.52}, {"member": "bare cubic TaN(100), distorted", "note": "Its own record lists doubts.", "PBEsol": 0.44, "RPBE": 0.32}, {"member": "bare monoclinic HfO₂(-111)", "note": "Its flat form's atoms differ in height by 0.9 Å, so that form isn't a level layer.", "r²SCAN+rVV10": 0.86, "PBEsol": 0.88, "rev-vdW-DF2": 0.67}, {"member": "bare rutile TiO₂(110)", "note": "Its flat form's atoms differ in height by 0.8 Å, so that form isn't a level layer. Its own record lists doubts.", "r²SCAN+rVV10": 0.65, "PBEsol": 0.68}, {"member": "bare tetragonal W₂N(001), of the β-Mo₂N type", "note": "Its own record lists doubts.", "PBEsol": -0.51, "r²SCAN+rVV10": -0.55, "RPBE": -0.42}, {"member": "bare wurtzite ZnO(10-10)", "r²SCAN+rVV10": 0.47, "PBEsol": 0.53, "rev-vdW-DF2": 0.33}, {"member": "bare α-Al₂O₃(0001)", "note": "Its flat form's atoms differ in height by 1.4 Å, so that form isn't a level layer. Its own record lists doubts.", "r²SCAN+rVV10": 0.7, "PBEsol": 0.73, "rev-vdW-DF2": 0.54}, {"member": "bare β-Mo₂N(001)", "note": "Its own record lists doubts.", "PBEsol": -0.32, "r²SCAN+rVV10": -0.28, "RPBE": -0.23}, {"member": "bare β-Si₃N₄(0001)", "note": "In PBEsol and rev-vdW-DF2 a structure is from another search. Its own record lists doubts.", "r²SCAN+rVV10": -0.37, "PBEsol": -0.34, "rev-vdW-DF2": -0.45}, {"member": "bare θ-TaN(0001), ending in Ta", "note": "Its own record lists doubts.", "PBEsol": -0.53, "r²SCAN+rVV10": -0.57, "RPBE": -0.61}, {"member": "graphene", "note": "Its own record lists doubts.", "r²SCAN+rVV10": 1.22, "PBEsol": 1.17, "rev-vdW-DF2": 0.84}, {"member": "hydroxylated monoclinic HfO₂(-111), with 2.3 terminal OH and 2.3 bridging OH per nm²", "note": "Its flat form's atoms differ in height by 1.2 Å, so that form isn't a level layer.", "r²SCAN+rVV10": 0.94, "PBEsol": 0.95, "rev-vdW-DF2": 0.73}, {"member": "hydroxylated α-Al₂O₃(0001), with 15.3 bridging OH per nm²", "note": "Its flat form's atoms differ in height by 1.1 Å, so that form isn't a level layer. Its own record lists doubts.", "r²SCAN+rVV10": 1.09, "PBEsol": 1.05, "rev-vdW-DF2": 0.78}, {"member": "monolayer 1T-HfS₂", "note": "Its own record lists doubts.", "r²SCAN+rVV10": 0.9, "PBEsol": 0.78, "rev-vdW-DF2": 0.6}, {"member": "monolayer 1T-PtSe₂", "note": "Its flat form's atoms differ in height by 1.1 Å, so that form isn't a level layer. Its own record lists doubts.", "r²SCAN+rVV10": 0.99, "PBEsol": 0.89, "rev-vdW-DF2": 0.69}, {"member": "monolayer 1T-SnS₂", "note": "Its flat form's atoms differ in height by 1.2 Å, so that form isn't a level layer. A reacted structure lies 0.4 eV lower in r²SCAN+rVV10. Its own record lists doubts.", "r²SCAN+rVV10": 0.85, "PBEsol": 0.68, "rev-vdW-DF2": 0.53}, {"member": "monolayer MoSe₂", "note": "Its own record lists doubts.", "r²SCAN+rVV10": 1.14, "PBEsol": 1.05, "rev-vdW-DF2": 0.78}, {"member": "monolayer MoS₂", "note": "Its own record lists doubts.", "r²SCAN+rVV10": 1.13, "PBEsol": 1.05, "rev-vdW-DF2": 0.77}, {"member": "monolayer MoTe₂", "r²SCAN+rVV10": 1.12, "PBEsol": 1.02, "rev-vdW-DF2": 0.77}, {"member": "monolayer WSe₂", "note": "Its own record lists doubts.", "r²SCAN+rVV10": 1.18, "PBEsol": 1.09, "rev-vdW-DF2": 0.81}, {"member": "monolayer WS₂", "note": "Its own record lists doubts.", "r²SCAN+rVV10": 1.18, "PBEsol": 1.1, "rev-vdW-DF2": 0.8}, {"member": "monolayer h-BN", "note": "Its own record lists doubts.", "r²SCAN+rVV10": 1.22, "PBEsol": 1.17, "rev-vdW-DF2": 0.84}, {"member": "α-cristobalite SiO₂(101) with 2.4 OSiMe₃ and 2.4 OH per nm²", "note": "Its flat form's atoms differ in height by 1.3 Å, so that form isn't a level layer. Its heaped form reaches 2.9 Å deeper than the flat one, into the surface or a hollow of it, and so isn't a mound on top. Its own record lists doubts.", "r²SCAN+rVV10": 1.21, "PBEsol": 1.16, "rev-vdW-DF2": 0.84}, {"member": "α-cristobalite SiO₂(101) with 4.9 F per nm²", "note": "Its flat form's atoms differ in height by 1.5 Å, so that form isn't a level layer. Its own record lists doubts.", "r²SCAN+rVV10": 1.24, "PBEsol": 1.19, "rev-vdW-DF2": 0.87}, {"member": "α-cristobalite SiO₂(101) with 4.9 single silanols per nm²", "note": "Its flat form's atoms differ in height by 1.4 Å, so that form isn't a level layer. Its own record lists doubts.", "r²SCAN+rVV10": 1.2, "PBEsol": 1.14, "rev-vdW-DF2": 0.86}, {"member": "β-Si₃N₄(10-10) with 4.5 NH₂ and 4.5 NH per nm²", "note": "Its flat form's atoms differ in height by 1.3 Å, so that form isn't a level layer. Its own record lists doubts.", "r²SCAN+rVV10": 1.02, "PBEsol": 0.99, "rev-vdW-DF2": 0.73}, {"member": "θ-TaN(0001), with a full layer of NH in the places of the next N", "note": "Its own record lists doubts.", "PBEsol": 1.0, "r²SCAN+rVV10": 1.02, "RPBE": 0.68}]}]}